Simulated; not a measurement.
{"material": "Cmcm NiB(010) on I-4 ZnGa₂S₄(100)", "family": "metals on semiconductors and insulators", "design": {"substrate": "ZnGa2S4", "film": "NiB", "fit": 1}, "method": "One abrupt interface between two stoichiometric slabs in vacuum, at 0 K, with the film strained to the substrate. Indices are on the axes of each space group's standard setting. Each crystal was relaxed beforehand in r²SCAN+rVV10 in VASP. The learned potential PET-MAD ranked its faces and endings, and with D3 chose the arrangement, and but for magnetic metals and some other magnets set the film's thinning and inner displacements and each slab's far face, which DFT holds as they are. r²SCAN+rVV10 in our DFT code (PAW, 480 eV, dipole correction) relaxed up to 6 Å on each side of the interface, and the same atoms of each slab alone, for up to three pairs of endings. The values are those of the pair with the highest work of separation less the cost of its two cuts, which is the potential's less what the bare slabs gain in DFT. Band edges are those of the unstrained bulk crystals in HSE06, plus any spin–orbit shift from r²SCAN in VASP, lined up by the atoms' potentials in each slab's middle, and followed to the interface along any field there.", "check_against_measurements": {"summary": "The barriers were compared with published measurements on 249 pairs, whatever face was measured and with a pair's two barriers related by its measured gap, and were 0.45 eV off for electrons and 0.53 for holes (root mean square), with the largest misses on wide gaps. Their differences between two substrates under one metal beat predicting none, though for electrons only narrowly without the gaps of over 5 eV, but those between two metals on one substrate didn't: they were 0.44 eV off against 0.38, though 70% of those measured at 0.2 eV or more had the right sign. The works were compared with those of 62 pairs, mostly from liquid drops on ceramics or glass and then raised by 28% (the median by which the solid metals' calculated surface energies exceed their liquids' measured surface tensions), and were 0.76 J/m² too high on average, most of all on nitrides, SiC and diamond, and their differences were worse than predicting none (1.04 against 0.54 J/m²). The dipole is unchecked. Where two metals' barriers were calculated to differ by 0.65 eV or more, the measured difference was typically a third of that, so a ranking of metals is the calculation's, and may not hold in real contacts. The 25 electron barriers that were calculated at 0.6 eV or less, with 1.5 eV or more for holes, were 0.5 eV too low on average. About a fifth of the library was added after this comparison: most of its magnets, ordered alloys and semimetals, every crystal of over 24 atoms, and those with Pr, Nd or a noble gas. Eleven electron barriers with those metals, seven of them Cr's, were then 0.77 eV off, or 0.43 without Cr on BN, which was 2.2 eV too low. Three more were stopped unfinished.", "properties": {"electron barrier": {"bar": "missed, with an error in a change of substrate of 0.63 eV, against a bar of 0.40 and 1.31 for predicting no change", "least_change_taken_as_resolved": "0.65 eV"}, "hole barrier": {"bar": "missed, with an error in a change of substrate of 0.80 eV, against a bar of 0.40 and 1.71 for predicting no change", "least_change_taken_as_resolved": "0.8 eV"}}, "failed": {"a barrier's change between two metals on one substrate": "an error of 0.44 eV, against a bar of 0.40 and 0.38 for predicting no change", "work of separation": "an error in a change of 1.04 J/m², against a bar of 0.45 and 0.54 for predicting no change"}}, "known_limit": "Against measurements of liquid metals on crystals with a gap, this method's works of separation did worse than predicting no change. They are those of ideal, clean faces, and can be many times the measured ones, above all on diamond, SiC and nitrides. Our DFT code often warns that a k-mesh, which is shifted off Γ, lacks the crystal's symmetry. For 107 bulk crystals with that warning, the HSE06 gaps were within 0.1 eV of VASP's. Its effect on the slabs is untested.", "warnings": ["Nothing tests how far the two crystals would react in time, or whether this interface could be grown. Other faces, endings or oxygen contents can give very different values."], "caution": "Some of these results are doubtful; see the notes after them.", "substrate": {"formula": "ZnGa2S4", "space_group": "I-4", "lattice_lengths_A": [5.279, 5.279, 10.337], "face": "(100)", "cells_in_the_ending": 1, "outer_planes_before_relaxing": "S₂, ZnGa₂ at 1.4 Å, S₄ at 2.7 Å (the cut goes through a plane of S₄, and leaves it partly filled, with S₂)", "on_the_relaxed_bare_face": "each element's outermost atom lies at a depth of 0.0 Å for S, 1.2 Å for Ga and 1.7 Å for Zn", "hse06_gap_eV": 3.57, "r2scan_rvv10_gap_without_spin_orbit_coupling_eV": 2.95, "spin_orbit_coupling_included": true, "bare_ionisation_energy_eV": 7.73, "bare_electron_affinity_eV": 4.15}, "film": {"formula": "NiB", "space_group": "Cmcm", "lattice_lengths_A": [2.908, 7.304, 2.959], "face": "(010)", "cells_in_the_ending": 1, "outer_planes_before_relaxing": "Ni, B at 0.6 Å, B at 1.6 Å, Ni at 2.1 Å", "on_the_relaxed_bare_face": "each element's outermost atom lies at a depth of 0.0 Å for Ni and 0.4 Å for B", "note": "The lattice lengths are the unstrained crystal's, and the bare levels the strained film's.", "bare_work_function_eV": 5.18}, "fit": "13 cells of NiB(010) on 2 of ZnGa₂S₄(100), with [30-2] along [001], in 109.1 Å² and 254 atoms; the film is strained by −0.1% and −2.3% in the plane and +1.1% along its normal", "values": {"electron_barrier_eV": 1.86, "hole_barrier_eV": 1.71, "work_of_separation_J_per_m2": 0.73, "shortest_distance_across_A": 1.92, "interface_dipole_eV": -0.83}, "standard_errors": {}, "definitions": {"electron_barrier_eV": "The substrate's conduction edge less the Fermi level.", "hole_barrier_eV": "The Fermi level less the substrate's valence edge.", "work_of_separation_J_per_m2": "The energy to part the interface into two relaxed slabs, with the film still strained.", "shortest_distance_across_A": "The shortest distance between an atom of the substrate and one of the film.", "interface_dipole_eV": "How far joining raises the film's levels against the substrate's, from where a common vacuum level puts them."}, "search": ["the learned potential PET-MAD, with D3's dispersion, relaxed 32 placings, and has a work of separation of 0.78 J/m² for this one", "ZnGa₂S₄ ends, before relaxing and in one cell of its face, in S₂, ZnGa₂ at 1.4 Å, S₄ at 2.7 Å (the cut goes through a plane of S₄, and leaves it partly filled, with S₂)", "NiB ends, before relaxing and in one cell of its face, in Ni, B at 0.6 Å, B at 1.6 Å, Ni at 2.1 Å"], "other_endings": [], "bonding": "shortest distance across 1.92 Å (B–S, the film's atom first); contacts within 1.17 times their covalent radii and 0.7 Å of both atoms' shortest: B–S 1.8 per nm² at 1.92–1.93 Å, B–Zn 0.9 per nm² at 2.22 Å, Ni–S 7.3 per nm² at 2.22–2.56 Å, Ni–Ga 2.7 per nm² at 2.37–2.70 Å, Ni–Zn 5.5 per nm² at 2.54–2.85 Å", "structure": {"cell_A": [[0.0, 10.337, 0.0], [-10.558, 0.0, 0.0], [0.0, 0.0, 43.2]], "symbols": "S S Zn Ga Ga S S S S Zn Ga Ga S S S S Zn Ga Ga S S S S Zn Ga Ga S S S S Zn Ga Ga S S S S Zn Ga Ga S S S S Zn Ga Ga S S S S Zn Ga Ga S S S S Zn Ga Ga S S S S Zn Ga Ga S S S S Zn Ga Ga S S S S Zn Ga Ga S S S S Zn Ga Ga S S S S Zn Ga Ga S S Ni B B Ni Ni B B Ni Ni B B Ni Ni B B Ni Ni B B Ni Ni B B Ni Ni B B Ni Ni B B Ni Ni B B Ni Ni B B Ni Ni B B Ni Ni B B Ni Ni B B Ni Ni B B Ni Ni B B Ni Ni B B Ni Ni B B Ni Ni B B Ni Ni B B Ni Ni B B Ni Ni B B Ni Ni B B Ni Ni B B Ni Ni B B Ni Ni B B Ni Ni B B Ni Ni B B Ni Ni B B Ni Ni B B Ni Ni B B Ni Ni B B Ni Ni B B Ni Ni B B Ni Ni B B Ni Ni B B Ni Ni B B Ni Ni B B Ni Ni B B Ni Ni B B Ni", "substrate_atoms": 98, "positions_from_the_learned_potential_A": [[-3.91, 1.21, 7.03], [-1.36, 3.96, 7.15], [-10.25, 0.4, 8.76], [-0.33, 4.75, 8.87], [-2.67, 2.52, 8.27], [-1.33, 6.54, 9.79], [-3.9, 8.98, 9.83], [-3.91, 3.78, 9.88], [-1.38, 1.4, 9.89], [-2.66, 5.21, 11.21], [-2.61, 10.33, 11.18], [-10.54, 7.77, 11.19], [-3.97, 1.34, 12.45], [-1.27, 3.83, 12.49], [-1.37, 8.98, 12.52], [-3.95, 6.54, 12.58], [0.0, 0.0, 13.83], [0.0, 5.17, 13.83], [-2.64, 2.58, 13.83], [-1.34, 6.52, 15.09], [-3.9, 8.98, 15.13], [-4.02, 3.81, 15.17], [-1.3, 1.36, 15.21], [-2.64, 5.17, 16.47], [-2.64, 0.0, 16.47], [0.0, 7.75, 16.47], [-3.98, 1.36, 17.73], [-1.26, 3.81, 17.77], [-1.38, 8.98, 17.8], [-3.94, 6.52, 17.85], [0.0, 0.0, 19.11], [0.0, 5.17, 19.11], [-2.64, 2.58, 19.11], [-1.35, 6.55, 20.35], [-3.85, 8.96, 20.37], [-4.03, 3.82, 20.44], [-1.27, 1.36, 20.48], [-2.78, 5.32, 21.72], [-2.51, 10.24, 21.72], [-0.02, 7.75, 21.76], [-3.99, 1.2, 22.86], [-1.28, 4.03, 22.91], [-1.26, 8.99, 23.17], [-4.04, 6.59, 23.24], [-5.06, 10.17, 24.49], [-5.86, 5.76, 24.58], [-2.69, 2.67, 23.92], [-4.14, 3.69, 25.4], [-1.59, 1.28, 25.43], [-9.18, 1.21, 7.03], [-6.63, 3.96, 7.15], [-4.97, 0.4, 8.76], [-5.61, 4.75, 8.87], [-7.95, 2.52, 8.27], [-6.61, 6.54, 9.79], [-9.17, 8.98, 9.83], [-9.19, 3.78, 9.88], [-6.66, 1.4, 9.89], [-7.94, 5.21, 11.21], [-7.89, 10.33, 11.18], [-5.26, 7.77, 11.19], [-9.25, 1.34, 12.45], [-6.55, 3.83, 12.49], [-6.65, 8.98, 12.52], [-9.23, 6.54, 12.58], [-5.28, 0.0, 13.83], [-5.28, 5.17, 13.83], [-7.92, 2.58, 13.83], [-6.62, 6.52, 15.09], [-9.18, 8.98, 15.13], [-9.3, 3.81, 15.17], [-6.58, 1.36, 15.21], [-7.92, 5.17, 16.47], [-7.92, 0.0, 16.47], [-5.28, 7.75, 16.47], [-9.26, 1.36, 17.73], [-6.54, 3.81, 17.77], [-6.66, 8.98, 17.8], [-9.22, 6.52, 17.85], [-5.28, 0.0, 19.11], [-5.28, 5.17, 19.11], [-7.92, 2.58, 19.11], [-6.58, 6.61, 20.3], [-9.19, 8.87, 20.32], [-9.28, 3.84, 20.46], [-6.61, 1.32, 20.51], [-7.96, 5.34, 21.66], [-7.9, 10.16, 21.67], [-5.23, 7.76, 21.73], [-9.35, 1.05, 22.91], [-6.45, 4.13, 22.91], [-6.6, 8.92, 23.1], [-9.27, 6.56, 23.18], [-10.03, 10.04, 24.76], [-0.18, 5.33, 24.54], [-7.88, 2.59, 23.69], [-9.3, 3.57, 25.1], [-6.67, 1.4, 25.12], [-4.74, 2.04, 36.17], [-2.71, 2.44, 35.74], [-3.92, 3.24, 34.7], [-1.89, 3.63, 34.09], [-3.92, 3.24, 32.59], [-1.9, 3.63, 32.02], [-3.12, 4.42, 31.01], [-2.71, 2.44, 30.42], [-4.72, 2.05, 28.91], [-2.73, 2.44, 28.21], [-3.91, 3.26, 27.28], [-1.77, 3.81, 26.87], [-2.3, 0.45, 36.17], [-0.27, 0.85, 35.74], [-1.49, 1.65, 34.7], [-10.01, 2.04, 34.09], [-1.48, 1.65, 32.59], [-10.02, 2.04, 32.02], [-0.68, 2.83, 31.01], [-0.28, 0.84, 30.43], [-2.3, 0.45, 28.91], [-0.27, 0.85, 28.24], [-1.5, 1.66, 27.31], [-9.92, 2.17, 26.81], [-8.8, 1.25, 36.17], [-6.77, 1.64, 35.74], [-7.98, 2.44, 34.7], [-5.95, 2.84, 34.09], [-7.98, 2.44, 32.59], [-5.96, 2.84, 32.02], [-7.17, 3.64, 31.02], [-6.77, 1.63, 30.45], [-8.83, 1.21, 28.94], [-6.77, 1.59, 28.38], [-7.98, 2.43, 27.48], [-6.06, 2.75, 26.82], [-6.36, 9.99, 36.17], [-4.33, 0.05, 35.74], [-5.55, 0.85, 34.7], [-3.51, 1.25, 34.09], [-5.54, 0.85, 32.59], [-3.52, 1.25, 32.02], [-4.73, 2.05, 31.0], [-4.34, 0.07, 30.45], [-6.4, 9.94, 28.94], [-4.33, 0.02, 28.41], [-5.57, 0.8, 27.42], [-3.62, 1.0, 26.79], [-3.92, 8.4, 36.17], [-1.89, 8.8, 35.74], [-3.11, 9.6, 34.7], [-1.08, 9.99, 34.09], [-3.11, 9.6, 32.59], [-1.08, 9.99, 32.02], [-2.3, 0.46, 31.0], [-1.9, 8.81, 30.45], [-3.96, 8.39, 28.98], [-1.91, 8.78, 28.37], [-3.15, 9.5, 27.36], [-1.12, 9.8, 26.8], [-1.49, 6.81, 36.17], [-10.01, 7.21, 35.74], [-0.68, 8.01, 34.7], [-9.2, 8.4, 34.09], [-0.67, 8.01, 32.59], [-9.2, 8.4, 32.02], [-10.42, 9.2, 31.01], [-9.99, 7.23, 30.45], [-1.44, 6.83, 28.98], [-9.99, 7.23, 28.3], [-0.68, 7.96, 27.32], [-9.25, 8.43, 26.76], [-10.42, 9.2, 36.17], [-8.39, 9.6, 35.74], [-9.61, 0.06, 34.7], [-7.57, 0.45, 34.09], [-9.61, 0.06, 32.59], [-7.58, 0.45, 32.02], [-8.8, 1.24, 31.01], [-8.41, 9.58, 30.44], [-10.43, 9.2, 28.93], [-8.43, 9.56, 28.31], [-9.66, 0.03, 27.24], [-7.69, 0.38, 26.82], [-7.98, 7.61, 36.17], [-5.95, 8.01, 35.74], [-7.17, 8.8, 34.7], [-5.14, 9.2, 34.09], [-7.17, 8.8, 32.59], [-5.14, 9.2, 32.02], [-6.37, 9.99, 31.01], [-5.98, 7.99, 30.45], [-7.98, 7.61, 28.9], [-5.99, 7.98, 28.28], [-7.21, 8.74, 27.25], [-5.11, 9.2, 26.85], [-5.55, 6.02, 36.17], [-3.52, 6.42, 35.74], [-4.74, 7.21, 34.7], [-2.7, 7.61, 34.09], [-4.73, 7.21, 32.59], [-2.71, 7.61, 32.02], [-3.93, 8.4, 31.03], [-3.52, 6.41, 30.46], [-5.55, 6.03, 28.93], [-3.5, 6.45, 28.39], [-4.7, 7.27, 27.32], [-2.7, 7.6, 26.88], [-3.11, 4.43, 36.17], [-1.08, 4.83, 35.74], [-2.3, 5.62, 34.7], [-0.27, 6.02, 34.09], [-2.3, 5.62, 32.59], [-0.27, 6.02, 32.02], [-1.48, 6.82, 31.03], [-1.08, 4.82, 30.46], [-3.12, 4.44, 28.93], [-1.07, 4.86, 28.43], [-2.27, 5.69, 27.39], [-0.34, 6.03, 26.8], [-9.61, 5.22, 36.17], [-7.58, 5.62, 35.74], [-8.8, 6.42, 34.7], [-6.76, 6.81, 34.09], [-8.79, 6.42, 32.59], [-6.77, 6.81, 32.02], [-7.98, 7.61, 31.01], [-7.57, 5.64, 30.45], [-9.59, 5.28, 28.95], [-7.55, 5.66, 28.31], [-8.76, 6.45, 27.27], [-6.62, 6.73, 26.66], [-7.17, 3.63, 36.17], [-5.14, 4.03, 35.74], [-6.36, 4.83, 34.7], [-4.33, 5.22, 34.09], [-6.36, 4.83, 32.59], [-4.33, 5.22, 32.02], [-5.55, 6.02, 31.01], [-5.14, 4.03, 30.44], [-7.16, 3.65, 28.97], [-5.13, 4.03, 28.28], [-6.33, 4.83, 27.36], [-4.24, 5.42, 26.81], [-0.67, 2.84, 36.17], [-9.2, 3.23, 35.74], [-10.42, 4.03, 34.7], [-8.39, 4.43, 34.09], [-10.42, 4.03, 32.59], [-8.39, 4.43, 32.02], [-9.6, 5.23, 31.02], [-9.21, 3.24, 30.46], [-0.67, 2.82, 28.93], [-9.19, 3.27, 28.41], [-10.39, 4.09, 27.46], [-8.3, 4.44, 26.88]], "relaxed_positions_A": [[-3.91, 1.21, 7.03], [-1.36, 3.96, 7.15], [-10.25, 0.4, 8.76], [-0.33, 4.75, 8.87], [-2.67, 2.52, 8.27], [-1.33, 6.54, 9.79], [-3.9, 8.98, 9.83], [-3.91, 3.78, 9.88], [-1.38, 1.4, 9.89], [-2.66, 5.21, 11.21], [-2.61, 10.33, 11.18], [-10.54, 7.77, 11.19], [-3.97, 1.34, 12.45], [-1.27, 3.83, 12.49], [-1.37, 8.98, 12.52], [-3.95, 6.54, 12.58], [0.0, 0.0, 13.83], [0.0, 5.17, 13.83], [-2.64, 2.58, 13.83], [-1.34, 6.52, 15.09], [-3.9, 8.98, 15.13], [-4.02, 3.81, 15.17], [-1.3, 1.36, 15.21], [-2.64, 5.17, 16.47], [-2.64, 0.0, 16.47], [0.0, 7.75, 16.47], [-3.98, 1.36, 17.73], [-1.26, 3.81, 17.77], [-1.38, 8.98, 17.8], [-3.94, 6.52, 17.85], [0.0, 0.0, 19.11], [0.0, 5.17, 19.11], [-2.64, 2.58, 19.11], [-1.36, 6.54, 20.33], [-3.88, 8.94, 20.33], [-4.04, 3.81, 20.44], [-1.29, 1.36, 20.48], [-2.78, 5.31, 21.71], [-2.55, 10.21, 21.68], [-0.07, 7.78, 21.76], [-4.02, 1.21, 22.81], [-1.29, 4.04, 22.93], [-1.33, 9.0, 23.13], [-4.03, 6.6, 23.24], [-5.0, 10.2, 24.51], [-5.8, 5.74, 24.64], [-2.7, 2.64, 23.91], [-4.16, 3.67, 25.38], [-1.71, 1.18, 25.4], [-9.18, 1.21, 7.03], [-6.63, 3.96, 7.15], [-4.97, 0.4, 8.76], [-5.61, 4.75, 8.87], [-7.95, 2.52, 8.27], [-6.61, 6.54, 9.79], [-9.17, 8.98, 9.83], [-9.19, 3.78, 9.88], [-6.66, 1.4, 9.89], [-7.94, 5.21, 11.21], [-7.89, 10.33, 11.18], [-5.26, 7.77, 11.19], [-9.25, 1.34, 12.45], [-6.55, 3.83, 12.49], [-6.65, 8.98, 12.52], [-9.23, 6.54, 12.58], [-5.28, 0.0, 13.83], [-5.28, 5.17, 13.83], [-7.92, 2.58, 13.83], [-6.62, 6.52, 15.09], [-9.18, 8.98, 15.13], [-9.3, 3.81, 15.17], [-6.58, 1.36, 15.21], [-7.92, 5.17, 16.47], [-7.92, 0.0, 16.47], [-5.28, 7.75, 16.47], [-9.26, 1.36, 17.73], [-6.54, 3.81, 17.77], [-6.66, 8.98, 17.8], [-9.22, 6.52, 17.85], [-5.28, 0.0, 19.11], [-5.28, 5.17, 19.11], [-7.92, 2.58, 19.11], [-6.6, 6.61, 20.29], [-9.2, 8.87, 20.33], [-9.28, 3.84, 20.46], [-6.63, 1.32, 20.52], [-7.99, 5.36, 21.67], [-7.91, 10.15, 21.69], [-5.23, 7.76, 21.72], [-9.37, 1.03, 22.95], [-6.47, 4.17, 22.95], [-6.58, 8.94, 23.12], [-9.3, 6.59, 23.18], [-9.72, 10.35, 25.02], [-0.19, 5.37, 24.55], [-7.9, 2.62, 23.68], [-9.36, 3.55, 25.1], [-6.65, 1.41, 25.1], [-4.72, 2.04, 36.2], [-2.69, 2.44, 35.77], [-3.91, 3.24, 34.73], [-1.87, 3.63, 34.12], [-3.9, 3.24, 32.62], [-1.88, 3.63, 32.05], [-3.1, 4.42, 31.03], [-2.7, 2.44, 30.43], [-4.7, 2.06, 28.9], [-2.71, 2.43, 28.17], [-3.89, 3.27, 27.25], [-1.69, 3.79, 26.89], [-2.28, 0.45, 36.2], [-0.25, 0.85, 35.77], [-1.47, 1.64, 34.73], [-9.99, 2.04, 34.12], [-1.47, 1.65, 32.62], [-10.0, 2.04, 32.05], [-0.66, 2.82, 31.03], [-0.28, 0.84, 30.44], [-2.31, 0.46, 28.9], [-0.28, 0.83, 28.23], [-1.48, 1.65, 27.25], [-9.86, 2.18, 26.86], [-8.78, 1.25, 36.2], [-6.75, 1.64, 35.77], [-7.97, 2.44, 34.73], [-5.93, 2.84, 34.12], [-7.96, 2.44, 32.62], [-5.94, 2.84, 32.05], [-7.15, 3.64, 31.04], [-6.75, 1.64, 30.46], [-8.81, 1.21, 28.96], [-6.76, 1.59, 28.43], [-7.95, 2.44, 27.5], [-6.06, 2.73, 26.81], [-6.34, 9.99, 36.2], [-4.31, 0.05, 35.77], [-5.53, 0.85, 34.73], [-3.5, 1.25, 34.12], [-5.53, 0.85, 32.62], [-3.5, 1.25, 32.05], [-4.72, 2.05, 31.02], [-4.32, 0.07, 30.46], [-6.39, 9.94, 28.96], [-4.33, 0.01, 28.41], [-5.57, 0.78, 27.43], [-3.66, 0.96, 26.74], [-3.91, 8.4, 36.2], [-1.88, 8.8, 35.77], [-3.1, 9.6, 34.73], [-1.06, 9.99, 34.12], [-3.09, 9.6, 32.62], [-1.07, 9.99, 32.05], [-2.29, 0.46, 31.02], [-1.89, 8.81, 30.45], [-3.95, 8.39, 28.99], [-1.9, 8.76, 28.38], [-3.16, 9.48, 27.36], [-1.16, 9.77, 26.79], [-1.47, 6.81, 36.2], [-10.0, 7.21, 35.77], [-0.66, 8.01, 34.73], [-9.18, 8.4, 34.12], [-0.66, 8.01, 32.62], [-9.19, 8.4, 32.05], [-10.41, 9.21, 31.03], [-9.99, 7.24, 30.47], [-1.42, 6.82, 28.99], [-9.96, 7.24, 28.33], [-0.66, 7.96, 27.32], [-9.24, 8.4, 26.75], [-10.4, 9.2, 36.2], [-8.37, 9.6, 35.77], [-9.59, 0.05, 34.73], [-7.56, 0.45, 34.12], [-9.59, 0.05, 32.62], [-7.56, 0.45, 32.05], [-8.79, 1.24, 31.03], [-8.39, 9.58, 30.46], [-10.41, 9.21, 28.94], [-8.42, 9.55, 28.29], [-9.65, 0.04, 27.24], [-7.64, 0.4, 26.8], [-7.97, 7.61, 36.2], [-5.94, 8.01, 35.77], [-7.16, 8.8, 34.73], [-5.12, 9.2, 34.12], [-7.15, 8.8, 32.62], [-5.13, 9.2, 32.05], [-6.35, 9.98, 31.04], [-5.95, 7.99, 30.47], [-7.96, 7.61, 28.95], [-5.97, 7.97, 28.32], [-7.2, 8.72, 27.28], [-5.14, 9.18, 26.83], [-5.53, 6.02, 36.2], [-3.5, 6.41, 35.77], [-4.72, 7.21, 34.73], [-2.69, 7.61, 34.12], [-4.72, 7.21, 32.62], [-2.69, 7.61, 32.05], [-3.91, 8.4, 31.05], [-3.5, 6.41, 30.46], [-5.53, 6.02, 28.94], [-3.48, 6.44, 28.39], [-4.69, 7.26, 27.33], [-2.67, 7.58, 26.86], [-3.09, 4.43, 36.2], [-1.06, 4.82, 35.77], [-2.28, 5.62, 34.73], [-0.25, 6.02, 34.12], [-2.28, 5.62, 32.62], [-0.25, 6.02, 32.05], [-1.47, 6.82, 31.05], [-1.06, 4.82, 30.47], [-3.09, 4.43, 28.93], [-1.05, 4.85, 28.45], [-2.24, 5.67, 27.38], [-0.29, 6.02, 26.83], [-9.59, 5.22, 36.2], [-7.56, 5.62, 35.77], [-8.78, 6.42, 34.73], [-6.75, 6.81, 34.12], [-8.78, 6.42, 32.62], [-6.75, 6.81, 32.05], [-7.97, 7.61, 31.04], [-7.55, 5.63, 30.47], [-9.56, 5.28, 28.98], [-7.53, 5.66, 28.31], [-8.73, 6.46, 27.29], [-6.61, 6.76, 26.68], [-7.16, 3.63, 36.2], [-5.12, 4.03, 35.77], [-6.34, 4.83, 34.73], [-4.31, 5.22, 34.12], [-6.34, 4.83, 32.62], [-4.32, 5.22, 32.05], [-5.53, 6.01, 31.03], [-5.11, 4.03, 30.44], [-7.11, 3.65, 28.97], [-5.1, 4.04, 28.26], [-6.32, 4.83, 27.32], [-4.2, 5.42, 26.79], [-0.66, 2.84, 36.2], [-9.19, 3.23, 35.77], [-10.4, 4.03, 34.73], [-8.37, 4.43, 34.12], [-10.4, 4.03, 32.62], [-8.38, 4.43, 32.05], [-9.58, 5.23, 31.05], [-9.18, 3.24, 30.47], [-0.65, 2.81, 28.95], [-9.15, 3.28, 28.47], [-10.35, 4.09, 27.5], [-8.31, 4.42, 26.86]], "largest_force_eV_per_A": 0.047}, "notes_on_the_results": {"warnings": ["ZnGa₂S₄'s bare levels, and so the dipole, are those of its partly filled plane, and may be far from a real surface's. So may the line-up, where the crystals hardly bond."]}, "run_times": ["structure search with the learned potential PET-MAD and D3 (254 atoms): 390 s on 16 vCPUs (Intel Xeon).", "r²SCAN+rVV10 potentials and edges of a bulk crystal in our DFT code (7 atoms): 5 s on 16 vCPUs (AMD EPYC).", "HSE06 band edges of a bulk crystal in our DFT code (7 atoms): 12 s on 16 vCPUs (AMD EPYC).", "r²SCAN+rVV10 relaxation of a slab in our DFT code, 3 runs (98 to 254 atoms): 130 to 1,396 s each on 16 vCPUs (Intel Xeon).", "r²SCAN+rVV10 single point of a slab in our DFT code (254 atoms): 510 s on 60 vCPUs (AMD EPYC).", "r²SCAN+rVV10 single point of a slab in our DFT code, 2 runs (98 to 156 atoms): 135 to 189 s each on 16 vCPUs (Intel Xeon)."]}